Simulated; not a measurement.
{"material": "P2₁/m HfSe₃(001) on R3m GeTe(11-20)", "family": "junctions of semiconductors and insulators", "design": {"substrate": "GeTe", "film": "HfSe3", "fit": 1}, "method": "One abrupt interface between two stoichiometric slabs in vacuum, at 0 K, with the film strained to the substrate. Indices are on the axes of each space group's standard setting. Each crystal was relaxed beforehand in r²SCAN+rVV10 in VASP. The learned potential PET-MAD ranked its faces and endings, and with D3 chose the arrangement, and but for magnetic metals and some other magnets set the film's thinning and inner displacements and each slab's far face, which DFT holds as they are. r²SCAN+rVV10 in our DFT code (PAW, 480 eV, dipole correction) relaxed up to 6 Å on each side of the interface, and the same atoms of each slab alone, for up to three pairs of endings. The values are those of the pair with the highest work of separation less the cost of its two cuts, which is the potential's less what the bare slabs gain in DFT. Band edges are those of the unstrained bulk crystals in HSE06, plus any spin–orbit shift, lined up by the atoms' potentials in each slab's middle, and followed to the interface along any field there. The spin–orbit shifts of GeTe are HSE06's own, on that build. They're how far the whole zone's edges move, against the mean potential, when the coupling is turned on. The spin–orbit shifts of HfSe₃ are from r²SCAN in VASP.", "check_against_measurements": {"summary": "The valence offsets were compared with published measurements on 103 pairs, whatever face was measured, and the conduction offsets on 40, many of them derived from measured gaps. They were 0.91 and 0.93 eV off (root mean square). Half of the valence offsets were within 0.38 eV, but 19 missed by over 1 eV, and the worst by 3.9 eV. Sorted afterwards, those with a face that is said to be made neutral by a partly filled plane, or with a warning of a field, did no better than predicting no change, and those with a gap of over 6 eV were about 1.2 eV off. The work and the dipole are unchecked. About a fifth of the library was added after this comparison: most of its magnets, ordered alloys and semimetals, every crystal of over 24 atoms, and those with Pr, Nd or a noble gas.", "properties": {"valence offset": {"bar": "missed, with a mean error in a change of 0.92 eV, against a bar of 0.35 and 1.76 for predicting no change", "least_change_taken_as_resolved": "0.95 eV"}, "conduction offset": {"bar": "missed, with a mean error in a change of 0.70 eV, against a bar of 0.35 and 1.42 for predicting no change", "least_change_taken_as_resolved": "0.95 eV"}}}, "known_limit": "Our DFT code often warns that a k-mesh, which is shifted off Γ, lacks the crystal's symmetry. For 107 bulk crystals with that warning, the HSE06 gaps were within 0.1 eV of VASP's. Its effect on the slabs is untested.", "warnings": ["Nothing tests how far the two crystals would react in time, or whether this interface could be grown. Other faces, endings or oxygen contents can give very different values."], "caution": "Some of these results are doubtful; see the notes after them.", "substrate": {"formula": "GeTe", "space_group": "R3m", "lattice_lengths_A": [4.177, 4.177, 10.751], "face": "(11-20)", "cells_in_the_ending": 1, "outer_planes_before_relaxing": "GeTe, GeTe at 2.1 Å", "on_the_relaxed_bare_face": "each element's outermost atom lies at a depth of 0.0 Å for Te and 0.2 Å for Ge", "hse06_gap_eV": 0.6, "r2scan_rvv10_gap_without_spin_orbit_coupling_eV": 0.55, "spin_orbit_coupling_included": true, "bare_ionisation_energy_eV": 4.65, "bare_electron_affinity_eV": 4.05}, "film": {"formula": "HfSe3", "space_group": "P2_1/m", "lattice_lengths_A": [5.377, 3.723, 9.495], "face": "(001)", "cells_in_the_ending": 1, "outer_planes_before_relaxing": "Se₂, Hf at 1.6 Å, Se at 2.6 Å", "on_the_relaxed_bare_face": "each element's outermost atom lies at a depth of 0.0 Å for Se and 1.7 Å for Hf", "note": "The lattice lengths are the unstrained crystal's, and the bare levels the strained film's.", "hse06_gap_eV": 0.81, "r2scan_rvv10_gap_without_spin_orbit_coupling_eV": 0.45, "spin_orbit_coupling_included": true, "bare_ionisation_energy_eV": 5.55, "bare_electron_affinity_eV": 4.74}, "fit": "4 cells of HfSe₃(001) on 3 of GeTe(11-20), with [010] along [1-100], in 77.8 Å² and 162 atoms; the film is strained by +0.0% and −2.9% in the plane and +1.6% along its normal", "values": {"valence_offset_eV": -0.55, "conduction_offset_eV": -0.35, "work_of_separation_J_per_m2": 0.16, "shortest_distance_across_A": 2.56, "interface_dipole_eV": 0.34, "alignment": "staggered (type II), with the lower conduction edge in HfSe₃ and the higher valence edge in GeTe"}, "standard_errors": {"valence_offset_eV": 0.2, "conduction_offset_eV": 0.2, "interface_dipole_eV": 0.2}, "definitions": {"valence_offset_eV": "The film's valence edge less the substrate's.", "conduction_offset_eV": "The film's conduction edge less the substrate's.", "work_of_separation_J_per_m2": "The energy to part the interface into two relaxed slabs, with the film still strained.", "shortest_distance_across_A": "The shortest distance between an atom of the substrate and one of the film.", "interface_dipole_eV": "How far joining raises the film's levels against the substrate's, from where a common vacuum level puts them.", "standard_errors": "Rough allowances for tied endings, a field in a slab, charge in r²SCAN's bands or a semimetal's gap on the k-mesh. They aren't statistical, and leave out the method's own error."}, "search": ["the learned potential PET-MAD, with D3's dispersion, relaxed 32 placings, and has a work of separation of 0.31 J/m² for this one", "GeTe ends, before relaxing and in one cell of its face, in GeTe, GeTe at 2.1 Å", "HfSe₃ ends, before relaxing and in one cell of its face, in Se₂, Hf at 1.6 Å, Se at 2.6 Å"], "other_endings": [], "bonding": "shortest distance across 2.56 Å (Se–Ge, the film's atom first); contacts within 1.17 times their covalent radii and 0.7 Å of both atoms' shortest: Se–Ge 2.6 per nm² at 2.56–2.62 Å", "structure": {"cell_A": [[-4.039, 6.002, 0.0], [-8.92, -6.002, 0.0], [0.0, 0.0, 64.0]], "symbols": "Ge Te Ge Te Ge Te Ge Te Ge Te Ge Te Ge Te Ge Te Ge Te Ge Te Ge Te Ge Te Ge Te Ge Te Ge Te Ge Te Ge Te Ge Te Ge Te Ge Te Ge Te Ge Te Ge Te Ge Te Ge Te Ge Te Ge Te Ge Te Ge Te Ge Te Ge Te Ge Te Ge Te Se Se Hf Se Se Hf Se Se Se Se Hf Se Se Hf Se Se Se Se Hf Se Se Hf Se Se Se Se Hf Se Se Hf Se Se Se Se Hf Se Se Hf Se Se Se Se Hf Se Se Hf Se Se Se Se Hf Se Se Hf Se Se Se Se Hf Se Se Hf Se Se Se Se Hf Se Se Hf Se Se Se Se Hf Se Se Hf Se Se Se Se Hf Se Se Hf Se Se Se Se Hf Se Se Hf Se Se", "substrate_atoms": 66, "positions_from_the_learned_potential_A": [[-0.3, 0.07, 7.53], [-4.53, 2.76, 7.27], [-6.56, 2.94, 9.15], [-2.52, -0.22, 9.34], [-0.09, 0.08, 11.61], [-4.5, 2.79, 11.53], [-6.36, 2.99, 13.6], [-2.47, -0.21, 13.6], [-4.06, 5.99, 15.68], [-4.49, 2.79, 15.68], [-6.36, 2.99, 17.77], [-2.47, -0.21, 17.77], [-4.06, 5.99, 19.86], [-4.49, 2.79, 19.86], [-6.36, 2.99, 21.95], [-2.47, -0.21, 21.95], [-0.17, 0.09, 24.11], [-4.44, 2.83, 23.96], [-6.5, 3.06, 26.34], [-2.37, -0.11, 26.18], [-0.2, 0.23, 28.16], [-4.52, 2.97, 28.25], [-8.94, 0.07, 7.53], [-9.13, -3.24, 7.27], [-2.24, 2.94, 9.15], [-11.16, -0.22, 9.34], [-8.73, 0.08, 11.61], [-9.1, -3.21, 11.53], [-2.04, 2.99, 13.6], [-11.11, -0.21, 13.6], [-8.66, -0.01, 15.68], [-9.09, -3.21, 15.68], [-2.04, 2.99, 17.77], [-11.11, -0.21, 17.77], [-8.66, -0.01, 19.86], [-9.09, -3.21, 19.86], [-2.04, 2.99, 21.95], [-11.11, -0.21, 21.95], [-8.69, 0.08, 24.04], [-9.1, -3.18, 23.97], [-2.26, 2.99, 26.39], [-11.12, -0.12, 26.27], [-8.92, 0.34, 28.11], [-9.02, -3.06, 28.1], [-4.62, 0.07, 7.53], [-8.85, 2.76, 7.27], [-6.84, -3.07, 9.15], [-6.84, -0.22, 9.34], [-4.41, 0.08, 11.61], [-4.78, -3.21, 11.53], [-6.64, -3.01, 13.6], [-6.79, -0.21, 13.6], [-4.34, -0.01, 15.68], [-8.81, 2.79, 15.68], [-6.64, -3.01, 17.77], [-6.79, -0.21, 17.77], [-4.34, -0.01, 19.86], [-4.77, -3.21, 19.86], [-6.64, -3.01, 21.95], [-6.79, -0.21, 21.95], [-4.32, 0.11, 24.08], [-4.75, -3.18, 23.94], [-6.86, -2.87, 26.23], [-6.91, -0.06, 26.19], [-4.16, 0.49, 29.36], [-4.82, -2.95, 28.07], [-4.81, 2.9, 56.73], [-11.23, -1.43, 56.71], [-9.24, -2.26, 55.09], [-2.56, 2.23, 54.11], [-10.26, -0.77, 53.09], [-3.57, 3.74, 52.12], [-10.53, -3.04, 50.48], [-3.48, 1.52, 50.45], [-10.33, -0.75, 47.17], [-3.3, 3.83, 47.15], [-10.26, -2.95, 45.51], [-3.58, 1.55, 44.54], [-11.27, -1.45, 43.52], [-4.59, 3.05, 42.55], [-2.63, 2.27, 40.91], [-8.96, -2.17, 40.88], [-11.35, -1.43, 37.6], [-4.32, 3.15, 37.59], [-2.37, 2.36, 35.94], [-9.05, -2.14, 34.94], [-3.38, 3.87, 33.96], [-10.07, -0.63, 32.91], [-3.38, 1.63, 31.48], [-10.1, -2.83, 31.39], [-9.27, -0.1, 56.73], [-6.77, 1.57, 56.71], [-4.78, 0.74, 55.09], [-7.02, -0.77, 54.11], [-5.8, 2.24, 53.09], [-8.03, 0.73, 52.12], [-6.07, -0.04, 50.48], [-7.94, -1.48, 50.45], [-5.87, 2.25, 47.17], [-7.76, 0.83, 47.15], [-5.8, 0.05, 45.51], [-8.04, -1.45, 44.54], [-6.81, 1.55, 43.52], [-9.05, 0.05, 42.55], [-7.09, -0.73, 40.91], [-4.5, 0.84, 40.88], [-6.89, 1.57, 37.6], [-8.78, 0.14, 37.59], [-6.83, -0.64, 35.94], [-4.6, 0.87, 34.95], [-7.83, 0.86, 33.96], [-5.62, 2.39, 32.93], [-8.01, -1.42, 31.34], [-5.76, 0.12, 31.37], [-2.79, -0.1, 56.73], [-9.21, -4.43, 56.71], [-11.26, 0.74, 55.09], [-4.58, 5.23, 54.11], [-8.24, -3.77, 53.09], [-1.55, 0.73, 52.12], [-12.55, -0.04, 50.48], [-5.5, 4.52, 50.45], [-8.31, -3.75, 47.17], [-1.28, 0.83, 47.15], [-12.28, 0.05, 45.51], [-5.6, 4.55, 44.54], [-9.26, -4.46, 43.52], [-2.57, 0.05, 42.55], [-4.65, 5.28, 40.91], [-10.98, 0.84, 40.88], [-9.33, -4.44, 37.6], [-2.3, 0.14, 37.59], [-4.38, 5.36, 35.94], [-11.07, 0.86, 34.95], [-1.34, 0.86, 33.98], [-8.04, -3.64, 32.91], [-5.56, 4.6, 31.39], [-12.17, 0.14, 31.31], [-7.25, -3.1, 56.73], [-4.75, -1.43, 56.71], [-6.8, 3.74, 55.09], [-9.04, 2.23, 54.11], [-3.78, -0.77, 53.09], [-6.01, -2.27, 52.12], [-8.09, 2.96, 50.48], [-9.96, 1.52, 50.45], [-3.85, -0.75, 47.17], [-5.74, -2.17, 47.15], [-7.82, 3.05, 45.51], [-10.06, 1.55, 44.54], [-4.8, -1.45, 43.52], [-7.03, -2.95, 42.55], [-9.11, 2.27, 40.91], [-6.52, 3.84, 40.88], [-4.87, -1.43, 37.6], [-6.76, -2.86, 37.59], [-8.84, 2.36, 35.94], [-6.61, 3.86, 34.97], [-5.82, -2.14, 33.96], [-3.59, -0.66, 32.95], [-10.0, 1.58, 31.36], [-7.71, 3.13, 31.41]], "relaxed_positions_A": [[-0.3, 0.07, 7.53], [-4.53, 2.76, 7.27], [-6.56, 2.94, 9.15], [-2.52, -0.22, 9.34], [-0.09, 0.08, 11.61], [-4.5, 2.79, 11.53], [-6.36, 2.99, 13.6], [-2.47, -0.21, 13.6], [-4.06, 5.99, 15.68], [-4.49, 2.79, 15.68], [-6.36, 2.99, 17.77], [-2.47, -0.21, 17.77], [-4.06, 5.99, 19.86], [-4.49, 2.79, 19.86], [-6.36, 2.99, 21.95], [-2.47, -0.21, 21.95], [-0.16, 0.06, 24.0], [-4.48, 2.8, 23.99], [-6.51, 3.06, 26.31], [-2.46, -0.12, 26.17], [-0.26, 0.19, 27.97], [-4.56, 2.97, 28.23], [-8.94, 0.07, 7.53], [-9.13, -3.24, 7.27], [-2.24, 2.94, 9.15], [-11.16, -0.22, 9.34], [-8.73, 0.08, 11.61], [-9.1, -3.21, 11.53], [-2.04, 2.99, 13.6], [-11.11, -0.21, 13.6], [-8.66, -0.01, 15.68], [-9.09, -3.21, 15.68], [-2.04, 2.99, 17.77], [-11.11, -0.21, 17.77], [-8.66, -0.01, 19.86], [-9.09, -3.21, 19.86], [-2.04, 2.99, 21.95], [-11.11, -0.21, 21.95], [-8.71, 0.08, 23.99], [-9.14, -3.2, 24.01], [-2.23, 2.97, 26.32], [-11.15, -0.13, 26.14], [-8.95, 0.25, 27.97], [-9.03, -3.12, 28.06], [-4.62, 0.07, 7.53], [-8.85, 2.76, 7.27], [-6.84, -3.07, 9.15], [-6.84, -0.22, 9.34], [-4.41, 0.08, 11.61], [-4.78, -3.21, 11.53], [-6.64, -3.01, 13.6], [-6.79, -0.21, 13.6], [-4.34, -0.01, 15.68], [-8.81, 2.79, 15.68], [-6.64, -3.01, 17.77], [-6.79, -0.21, 17.77], [-4.34, -0.01, 19.86], [-4.77, -3.21, 19.86], [-6.64, -3.01, 21.95], [-6.79, -0.21, 21.95], [-4.33, 0.08, 24.02], [-4.76, -3.18, 23.95], [-6.85, -2.92, 26.18], [-6.92, -0.08, 26.14], [-4.14, 0.51, 29.33], [-4.83, -3.04, 28.0], [-4.78, 2.92, 56.75], [-11.2, -1.41, 56.73], [-9.21, -2.25, 55.11], [-2.52, 2.25, 54.13], [-10.22, -0.75, 53.11], [-3.53, 3.75, 52.14], [-10.5, -3.02, 50.5], [-3.45, 1.54, 50.47], [-10.3, -0.73, 47.19], [-3.27, 3.85, 47.17], [-10.23, -2.94, 45.53], [-3.55, 1.57, 44.56], [-11.24, -1.44, 43.54], [-4.56, 3.07, 42.57], [-2.6, 2.29, 40.93], [-8.93, -2.15, 40.9], [-11.32, -1.42, 37.62], [-4.29, 3.16, 37.61], [-2.33, 2.38, 35.96], [-9.02, -2.12, 34.99], [-3.35, 3.89, 33.97], [-10.02, -0.64, 32.97], [-3.36, 1.64, 31.49], [-10.07, -2.82, 31.41], [-9.24, -0.08, 56.75], [-6.74, 1.59, 56.73], [-4.75, 0.75, 55.11], [-6.98, -0.75, 54.13], [-5.76, 2.25, 53.11], [-7.99, 0.75, 52.14], [-6.04, -0.02, 50.5], [-7.91, -1.46, 50.47], [-5.84, 2.27, 47.19], [-7.73, 0.85, 47.17], [-5.77, 0.07, 45.53], [-8.01, -1.44, 44.56], [-6.78, 1.56, 43.54], [-9.02, 0.06, 42.57], [-7.06, -0.71, 40.93], [-4.47, 0.85, 40.9], [-6.86, 1.58, 37.62], [-8.75, 0.16, 37.61], [-6.79, -0.62, 35.96], [-4.57, 0.88, 34.99], [-7.8, 0.88, 33.97], [-5.56, 2.38, 32.98], [-7.98, -1.42, 31.35], [-5.72, 0.12, 31.39], [-2.76, -0.08, 56.75], [-9.18, -4.41, 56.73], [-11.22, 0.75, 55.11], [-4.54, 5.25, 54.13], [-8.2, -3.75, 53.11], [-1.51, 0.75, 52.14], [-12.52, -0.02, 50.5], [-5.47, 4.54, 50.47], [-8.28, -3.73, 47.19], [-1.25, 0.85, 47.17], [-12.25, 0.07, 45.53], [-5.57, 4.57, 44.56], [-9.22, -4.44, 43.54], [-2.54, 0.06, 42.57], [-4.62, 5.29, 40.93], [-10.95, 0.85, 40.9], [-9.3, -4.42, 37.62], [-2.27, 0.16, 37.61], [-4.35, 5.38, 35.96], [-11.05, 0.88, 34.96], [-1.31, 0.87, 33.98], [-8.03, -3.6, 32.96], [-5.6, 4.56, 31.39], [-12.0, 0.24, 31.26], [-7.22, -3.08, 56.75], [-4.72, -1.41, 56.73], [-6.76, 3.76, 55.11], [-9.0, 2.25, 54.13], [-3.74, -0.75, 53.11], [-5.97, -2.25, 52.14], [-8.06, 2.98, 50.5], [-9.93, 1.54, 50.47], [-3.82, -0.73, 47.19], [-5.71, -2.15, 47.17], [-7.79, 3.07, 45.53], [-10.03, 1.57, 44.56], [-4.76, -1.44, 43.54], [-7.0, -2.94, 42.57], [-9.08, 2.29, 40.93], [-6.49, 3.85, 40.9], [-4.84, -1.42, 37.62], [-6.73, -2.84, 37.61], [-8.81, 2.38, 35.96], [-6.58, 3.87, 34.98], [-5.79, -2.13, 33.97], [-3.57, -0.62, 33.01], [-10.04, 1.55, 31.37], [-7.54, 3.23, 31.35]], "largest_force_eV_per_A": 0.073}, "notes_on_the_results": {"warnings": ["In r²SCAN's narrower gaps the two crystals' bands overlap, so charge that passes between them may make the offsets too small.", "The joined cell has rearranged, moving an atom of Ge in GeTe by 1.2 Å, and another search could end elsewhere.", "The comparison with measurements had no search of the whole zone, and took every spin–orbit shift from r²SCAN, so it doesn't test how the edges of GeTe are found here."]}, "run_times": ["structure search with the learned potential PET-MAD and D3 (162 atoms): 250 s on 16 vCPUs (AMD EPYC).", "r²SCAN+rVV10 potentials and edges of a bulk crystal in our DFT code, 2 runs (2 to 8 atoms): 6 to 11 s each on 16 vCPUs (AMD EPYC).", "HSE06 band edges of a bulk crystal in our DFT code, 2 runs (2 to 8 atoms): 11 to 15 s each on 16 vCPUs (AMD EPYC).", "r²SCAN+rVV10 relaxation of a slab in our DFT code, 3 runs (66 to 162 atoms): 100 to 1,832 s each on 16 vCPUs (AMD EPYC, Intel Xeon).", "r²SCAN+rVV10 single point of a slab in our DFT code, 3 runs (66 to 162 atoms): 64 to 848 s each on 16 vCPUs (Intel Xeon).", "HSE06 band edges of GeTe, at listed points and over the zone, in our DFT code (2 atoms): 11 s on 16 vCPUs (AMD EPYC).", "HSE06 band edges of GeTe over the zone, without and with spin–orbit coupling, each started from r²SCAN, in our DFT code (2 atoms): 110 s on 16 vCPUs (Intel Xeon).", "HSE06 band edges of HfSe₃, at listed points and over the zone, in our DFT code (8 atoms): 24 s on 16 vCPUs (AMD EPYC)."]}